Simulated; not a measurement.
{"formula": "AgSbP2S6", "space_group": "P-1", "property": "effective masses", "method": {"name": "r²SCAN+rVV10 without spin–orbit coupling or phonons, as the bare bands' conductivity masses, averaged over each edge's carriers at 300 K", "program": "The DFT code and BoltzTraP2 26.3.1", "known_error": "In our tests against HSE06 with spin–orbit coupling, r²SCAN's mean masses were 8% off for the electrons of 12 semiconductors and 13% off for the holes of nine, which were mostly too light."}, "notes": ["A carrier's mass is the harmonic mean over directions.", "The distance to the next band is the least at one k-point, among the states within 0.1 eV of the edge.", "Spin–orbit coupling on its heavy atoms can change the masses markedly.", "Coordinates of k are in the reciprocal axes of the conventional cell.", "The remaining notes are on the crystal's structure and ground state.", "r²SCAN+rVV10 puts Cu's and Ag's filled d levels too high, so such a compound's gap is typically 0.6 to 1.1 eV too narrow, and can close."], "values": {"electron_mass_mₑ": 0.5, "electron_masses_by_direction_mₑ": {"at 14° from [1−1−1]": 0.35, "at 21° from [101]": 0.5, "at 22° from [11−1]": 0.92}, "electron_mass_within_layers_mₑ": 0.44, "electron_density_of_states_mass_mₑ": 0.52, "effective_density_of_conduction_states_at_300_K_per_cm3": 9.5e+18, "conduction_bottom_at": "zone-boundary point k = (0.5, 0, 0)", "distance_to_the_next_conduction_band_eV": 0.88, "hole_mass_mₑ": 2.1, "hole_masses_by_direction_mₑ": {"at 3° from [1−10]": 1.0, "at 11° from [110]": 3.4, "at 7° from c": 7.3}, "hole_mass_within_layers_mₑ": 2.1, "hole_density_of_states_mass_mₑ": 3.2, "effective_density_of_valence_states_at_300_K_per_cm3": 1.5e+20, "valence_top_at": "Γ", "distance_to_the_next_valence_band_eV": 0.34}, "structure": {"cell": {"a": 6.353, "b": 7.313, "c": 9.625, "alpha": 93.44, "beta": 90.62, "gamma": 95.38}, "sites": [["Ag", "2i", 0.0497, 0.4973, 0.3201], ["Sb", "2i", 0.4748, 0.1577, 0.2186], ["P", "2i", 0.0539, 0.894, 0.9242], ["P", "2i", 0.4506, 0.3808, 0.5639], ["S", "2i", 0.123, 0.0082, 0.7468], ["S", "2i", 0.1875, 0.3162, 0.0815], ["S", "2i", 0.2102, 0.2375, 0.4538], ["S", "2i", 0.3107, 0.8006, 0.019], ["S", "2i", 0.3073, 0.765, 0.403], ["S", "2i", 0.3363, 0.5091, 0.7459]], "relaxed_in": "r²SCAN+rVV10", "starting_structure": "a guess, made by putting other elements into another crystal's structure, and relaxing or resizing it with learned potentials"}, "ground_state": {"method": "r²SCAN+rVV10", "program": "dft", "energy_above_hull_meV_per_atom": 0, "magnetic_order": "none"}, "run_times": {"this_property": ["r²SCAN+rVV10 single point with band energies, 6 runs (20 atoms, 24 k-points): from 8 s (bands at 1 k-point) to 32 s (bands at 320 k-points) on 16 vCPUs (AMD EPYC), summing to 2.3 min.", "BoltzTraP2, band interpolation and Boltzmann transport (20 atoms, 3 bands, 577 irreducible k-points): 5 s on 4 vCPUs (Intel Xeon).", "Together these used 37 vCPU-minutes."]}}